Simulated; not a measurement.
{"formula": "Ca(NH3)2Br2", "space_group": "C2/m", "property": "orbital make-up of the electronic states", "method": {"name": "r²SCAN+rVV10, with Löwdin's projections of the states", "program": "our DFT code", "known_error": "In our tests on 61 crystals, our DFT code and VASP agreed within 0.05 eV on a centre and 1 point on a share nine times in ten, but another choice of orbitals often changes a share by 10 to 60% of itself, and typically moves a centre by 0.1 eV, or by 0.3 for an early metal's d and 0.7 for a metal's p."}, "notes": ["Our DFT code projects the states on free atoms' orbitals, made orthogonal by Löwdin's method, and our own script averages over energy, so counts and shares are approximate.", "A shell's centre is the mean energy of the middle 80% of its filled states, over all its element's atoms, and its marks are the means around their 10% and 90% points. Its count includes its share of the bonds, so a formally empty shell has one too.", "What a shell has below the lowest energy that is counted, as in the 2s bands of N, O and F, is left out, so its count can be short.", "Energies are from the valence-band top, and states are counted down to −12 eV. A shell may have gaps between its marks, so its centre is a mean and needn't be a level. Weight in a distant band can pull a mark far out, and the centre too.", "The shares of the highest filled and the lowest empty state are means over any states that are degenerate with them. Those within 0.3 eV can differ, since a flatter band nearby can outweigh that state.", "The empty d shell of Ca is projected on for the shares, and not for the counts.", "The d shell of Ca is wide enough to take in part of the neighbours' states, so its weight in the filled states can be too high.", "These states are calculated without spin–orbit coupling, which would split Br 4p.", "The remaining notes are on the crystal's structure and ground state.", "The gap in r²SCAN+rVV10 is typically 20 to 30% too narrow, by our tests."], "caution": "Some of these results are doubtful; see the notes after them.", "values": {"filled_shells": {"N 2p": {"electrons_per_atom": 4.4, "centre_eV": -4.15, "lower_mark_eV": -5.9, "upper_mark_eV": -1.0}, "H 1s": {"electrons_per_atom": 0.5, "centre_eV": -5.75, "lower_mark_eV": -5.9, "upper_mark_eV": -4.9}, "Br 4p": {"electrons_per_atom": 5.7, "centre_eV": -0.8, "lower_mark_eV": -1.6, "upper_mark_eV": -0.3}}, "shares_within_0.3_eV_of_the_valence_band_top_percent": {"Br 4p": 85, "N 2p": 12, "Ca 3d": 2, "the rest": 1}, "shares_within_0.3_eV_of_the_conduction_band_bottom_percent": {"H 1s": 29, "Br 4p": 2, "N 2p": 1, "Ca 3d": 1, "the rest": 68}, "shares_of_the_highest_filled_state_percent": {"Br 4p": 77, "N 2p": 22, "the rest": 2}, "shares_of_the_lowest_empty_state_percent": {"H 1s": 28, "N 2p": 1, "Ca 3d": 1, "the rest": 71}}, "structure": {"cell": {"a": 13.221, "b": 4.265, "c": 6.014, "beta": 96.8}, "sites": [["Ca", "2a", 0, 0, 0], ["N", "4i", 0.1306, 0, 0.327], ["H", "4i", 0.2013, 0, 0.2751], ["H", "8j", 0.1276, 0.1888, 0.4298], ["Br", "4i", 0.3891, 0, 0.19]], "relaxed_in": "r²SCAN+rVV10", "starting_structure": "a guess, made by putting other elements into another crystal's structure, and relaxing or resizing it with learned potentials"}, "ground_state": {"method": "r²SCAN+rVV10", "program": "our DFT code", "energy_above_hull_meV_per_atom": 0, "magnetic_order": "none"}, "notes_on_the_results": {"notes": ["The rest of the states lies in shells that aren't named, such as most elements' outer s, or in no orbital, as between the atoms. At the conduction-band bottom it is so large that the named shells are a poor description. Most metals' empty p shells aren't projected on, so their neighbours' counts and shares take in part of that weight."]}, "run_times": {"this_property": ["Our DFT code, r²SCAN+rVV10 single point with density of states, 2 runs (11 atoms, 180 k-points, 1,960-point k-mesh for the density of states): 13 to 14 s each on 16 vCPUs (AMD EPYC).", "Of these, the runs added for the analysis of the shells (methods run: r²SCAN+rVV10) used 3.7 vCPU-minutes.", "Of these, the runs added for the analysis of the band edges (methods run: r²SCAN+rVV10) used 3.5 vCPU-minutes.", "A calculation may also rest on runs that weren't added for it."]}}